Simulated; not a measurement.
{"formula": "Tl3BiO3", "space_group": "P2_1/m", "property": "phonon spectrum", "method": {"name": "harmonic phonons by finite displacements in r²SCAN+rVV10", "program": "Our DFT code for the forces and phonopy 4.13 for the interpolation, with our own scripts for the force constants and sums", "known_error": "In our tests of r²SCAN, 11 of 136 crystals with a measured structure had an imaginary mode, and in 7 crystals whose lowest mode was at 20i to 73i cm⁻¹, VASP's lay within 9 cm⁻¹ of it."}, "notes": ["The force constants are from frozen waves at 8 distinct wavevectors, on a superlattice that is at least 7 Å across. One further wave was calculated apart, and the interpolation doesn't use it.", "The LO–TO splitting is from Born charges and ε∞ found by perturbation theory in our DFT code with r²SCAN.", "The optical frequencies at Γ are without the shift of the longitudinal modes.", "The dispersion's lines are in the reciprocal axes of the conventional cell, and run from Γ up to the wave that doubles the primitive cell. A point with * is interpolated, which is least sure for the lowest branches, and can make a real mode imaginary. At ζ = 0 the longitudinal modes have their shift for that direction. On a superlattice under 10 Å across, a low mode with * can be off by half or more, as one was in our test of HfVGe. Here the interpolation may well make the lowest modes too soft.", "A negative frequency is an imaginary one.", "Wavevectors q are in the reciprocal axes of the conventional cell.", "The vibrations are calculated without spin–orbit coupling, which can shift them with such heavy atoms.", "The remaining notes are on the crystal's structure and ground state.", "The gap in r²SCAN+rVV10 is typically 20 to 30% too narrow, by our tests."], "caution": "Some of these results are doubtful; see the notes after them.", "values": {"has_imaginary_modes": null, "highest_frequency_cm-1": 506, "optical_frequencies_at_gamma_cm-1": [31, 31, 33, 34, 38, 43, 43, 45, 47, 50, 53, 62, 66, 67, 72, 74, 79, 96, 122, 123, 136, 140, 153, 170, 190, 238, 246, 260, 263, 273, 291, 317, 359, 377, 402, 405, 410, 461, 482], "highest_longitudinal_frequency_at_gamma_cm-1": 506, "frequencies_at_zone_boundary_cm-1": {"q = (1/2, 0, 1/2)": [9, 22, 24, 26, 30, 34, 35, 36, 41, 42, 44, 44, 54, 57, 61, 62, 66, 70, 76, 77, 106, 112, 132, 137, 150, 160, 169, 203, 240, 244, 256, 267, 280, 341, 358, 361, 381, 395, 400, 416, 470, 495], "q = (0, 0, 1/2)": [10, 14, 22, 27, 27, 32, 37, 40, 43, 43, 44, 47, 52, 53, 57, 58, 66, 74, 78, 80, 100, 124, 130, 134, 140, 158, 171, 194, 240, 244, 265, 275, 290, 301, 359, 359, 377, 399, 402, 413, 464, 502], "q = (1/2, 0, 0)": [18, 19, 20, 27, 31, 32, 36, 37, 41, 43, 43, 44, 55, 56, 57, 62, 64, 74, 77, 80, 107, 120, 130, 133, 150, 169, 173, 191, 241, 241, 260, 261, 287, 336, 345, 360, 378, 400, 402, 429, 464, 490], "q = (0, 1/2, 0)": [36, 36, 43, 43, 50, 50, 54, 54, 57, 57, 64, 64, 67, 67, 73, 73, 84, 84, 95, 95, 110, 110, 146, 146, 154, 154, 191, 191, 198, 198, 250, 250, 263, 263, 336, 336, 362, 362, 385, 385, 482, 482], "q = (1/2, 1/2, 0)": [36, 36, 48, 48, 49, 49, 52, 52, 58, 58, 64, 64, 67, 67, 71, 71, 86, 86, 94, 94, 111, 111, 139, 139, 164, 164, 197, 197, 214, 214, 235, 235, 279, 279, 333, 333, 361, 361, 383, 383, 481, 481], "q = (1/2, 1/2, 1/2)": [37, 37, 48, 48, 48, 48, 52, 52, 59, 59, 64, 64, 68, 68, 71, 71, 85, 85, 95, 95, 111, 111, 137, 137, 160, 160, 200, 200, 221, 221, 238, 238, 272, 272, 325, 325, 354, 354, 400, 400, 480, 480], "q = (0, 1/2, 1/2)": [37, 37, 43, 43, 50, 50, 54, 54, 57, 57, 64, 64, 67, 67, 70, 70, 86, 86, 96, 96, 110, 110, 146, 146, 158, 158, 186, 186, 198, 198, 252, 252, 267, 267, 328, 328, 354, 354, 400, 400, 482, 482]}, "dispersion_cm-1": {"(ζ, 0, 0)": {"ζ = 0": [0, 0, 0, 31, 31, 33, 34, 38, 43, 45, 47, 48, 50, 53, 62, 66, 67, 73, 74, 79, 99, 123, 129, 136, 140, 170, 182, 190, 238, 246, 262, 273, 291, 295, 359, 364, 377, 402, 405, 428, 461, 491], "ζ = 1/4*": [11, 13, 15, 29, 32, 32, 32, 38, 43, 45, 45, 47, 51, 53, 61, 65, 65, 74, 75, 80, 102, 122, 129, 135, 145, 170, 176, 192, 239, 245, 260, 264, 290, 313, 359, 360, 378, 401, 403, 429, 463, 490], "ζ = 1/2": [18, 19, 20, 27, 31, 32, 36, 37, 41, 43, 43, 44, 55, 56, 57, 62, 64, 74, 77, 80, 107, 120, 130, 133, 150, 169, 173, 191, 241, 241, 260, 261, 287, 336, 345, 360, 378, 400, 402, 429, 464, 490]}, "(0, ζ, 0)": {"ζ = 0": [0, 0, 0, 31, 33, 33, 34, 38, 43, 44, 45, 47, 51, 53, 62, 66, 67, 72, 74, 79, 96, 122, 123, 136, 153, 170, 190, 224, 246, 260, 263, 273, 291, 311, 317, 377, 388, 402, 405, 410, 461, 482], "ζ = 1/4*": [-24, 26, 29, 33, 41, 44, 45, 49, 52, 57, 57, 63, 65, 66, 67, 70, 77, 80, 87, 105, 111, 113, 123, 123, 145, 164, 194, 230, 237, 241, 260, 276, 280, 306, 336, 351, 353, 378, 392, 392, 469, 472], "ζ = 1/2": [36, 36, 43, 43, 50, 50, 54, 54, 57, 57, 64, 64, 67, 67, 73, 73, 84, 84, 95, 95, 110, 110, 146, 146, 154, 154, 191, 191, 198, 198, 250, 250, 263, 263, 336, 336, 362, 362, 385, 385, 482, 482]}, "(0, 0, ζ)": {"ζ = 0": [0, 0, 0, 31, 31, 33, 34, 38, 43, 43, 45, 47, 50, 53, 62, 66, 67, 73, 74, 79, 99, 123, 130, 136, 140, 156, 170, 190, 238, 246, 262, 273, 291, 303, 359, 359, 377, 402, 405, 410, 461, 502], "ζ = 1/4*": [6, 9, 15, 29, 30, 32, 36, 38, 43, 43, 46, 47, 51, 52, 59, 63, 66, 73, 76, 80, 100, 123, 130, 135, 140, 157, 170, 192, 239, 246, 264, 274, 290, 302, 359, 359, 377, 401, 402, 412, 462, 502], "ζ = 1/2": [10, 14, 22, 27, 27, 32, 37, 40, 43, 43, 44, 47, 52, 53, 57, 58, 66, 74, 78, 80, 100, 124, 130, 134, 140, 158, 171, 194, 240, 244, 265, 275, 290, 301, 359, 359, 377, 399, 402, 413, 464, 502]}}, "density_of_states": {"bin_width_cm-1": 40, "percent_of_modes": [11, 30, 10, 7, 5, 6, 7, 3, 6, 6, 3, 4, 1], "percent_imaginary": 0.9}, "mean_frequency_cm-1": null, "zero_point_energy_meV_per_atom": null, "vibrational_entropy_J_per_K_mol_atoms": null, "isochoric_heat_capacity_J_per_K_mol_atoms": null}, "structure": {"cell": {"a": 8.473, "b": 3.55, "c": 9.782, "beta": 92.02}, "sites": [["Tl", "2e", 0.0752, 0.25, 0.3459], ["Tl", "2e", 0.5883, 0.25, 0.8539], ["Tl", "2e", 0.6635, 0.25, 0.3828], ["Bi", "2e", 0.1689, 0.25, 0.9127], ["O", "2e", 0.1448, 0.25, 0.6924], ["O", "2e", 0.6091, 0.25, 0.1232], ["O", "2e", 0.9883, 0.25, 0.1118]], "relaxed_in": "r²SCAN+rVV10", "starting_structure": "a guess, made by putting other elements into another crystal's structure, and relaxing or resizing it with learned potentials"}, "ground_state": {"method": "r²SCAN+rVV10", "program": "our DFT code", "energy_above_hull_meV_per_atom": 16, "magnetic_order": "none"}, "notes_on_the_results": {"notes": ["It isn't settled whether any mode is imaginary. Although no mode is imaginary at the wavevectors that were calculated, the interpolation makes 0.9% of the modes between them imaginary, down to 28i cm⁻¹. Calculated directly at q = (0, 1/5, 0), where it gave 28i, the lowest mode is 21 cm⁻¹. At its other dips, calculated directly, the lowest mode is 16 cm⁻¹ at q = (1/2, 1/8, −1/2).", "The zone's boundary is listed only where a wave doubles the cell. The softest mode there has 84% of its kinetic energy on Tl and 12% on Bi. Tl moves furthest.", "The sums over the modes don't count as values, since they need every mode to be real, which is in doubt. With every imaginary mode, which is 0.9% of all, taken as a real one of the same size, the sums over the zone give a mean frequency of 168 cm⁻¹, a zero-point energy of 31.2 meV per atom, and at 298 K an entropy of 40.7 and a heat capacity of 23.0 J/(K·mol of atoms). The lowest gap in the spectrum runs from 432 to 461 cm⁻¹."]}, "run_times": {"this_property": ["Our DFT code, r²SCAN+rVV10 single point, 143 runs: from 7 s (14 atoms, 96 k-points) to 6.0 min (112 atoms, 12 k-points) on 16 vCPUs, summing to 1.9 h.", "Our DFT code, r²SCAN+rVV10 single point (14 atoms, 80 k-points): 21 s on 4 vCPUs (Intel Xeon).", "Our DFT code, r²SCAN DFPT permittivity and Born charges with their ground state (14 atoms, 84 k-points, further k-points of its own for the field's response): 47 s on 16 vCPUs (AMD EPYC).", "phonopy, phonon spectrum and thermal properties from given force constants (14 atoms): 5 s on 4 vCPUs (AMD EPYC).", "phonopy, phonon density of states from given force constants (14 atoms): 3 s on 4 vCPUs (Intel Xeon).", "phonopy, phonon dispersion from given force constants (14 atoms): 2 s on 4 vCPUs (AMD EPYC).", "Together these used 31 vCPU-hours."]}}